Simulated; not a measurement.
{"property": "segregation of a dopant, solute or vacancy to a planar fault", "host": "RuAl", "host_structure": "B2", "fault": "top of the slip by [0 0 1] on (1 1 0)", "guest": "Ni on a site of Ru", "series": ["Guests on sites of Ru at the top of the slip by [0 0 1] on (1 1 0) in B2 RuAl"], "definition": "A segregation energy is that of the cell with the guest at a site, less that with it at the reference, 9.5 Å from the fault's middle. A negative one means that the fault binds the guest. The crystal has slipped by 0.50 of the vector, where its energy is highest, so a negative one lowers the barrier to slip.", "method": "r²SCAN, with plane waves and PAW, in a fixed periodic cell of 120 sites, in which the faults lie 21 Å apart and the guest 8.4 Å from its images. The learned potential PET-MAD, which knows no charge, relaxed 15 starts, with the guest or its neighbours pushed off each site. r²SCAN relaxed every atom, from each ideal site, keeping each start's symmetry, with each atomic plane's centre held sideways. The plane waves faded out smoothly about a cutoff of 480 eV, with Gaussian smearing of 0.2 eV, and energies are taken to zero width. It was relaxed on 3×3×1 k-points, and its energy is on 9×8×3. The DFT code's search for lower electronic states ran on each final structure, on the coarser mesh, and included magnetic ones. PBEsol and RPBE repeated the main sites as single points on r²SCAN's structures, at 360 and 360 eV. The structures were scaled by 0.998 for PBEsol and 1.013 for RPBE, which brings the pure host to that functional's own volume. There is no spin–orbit coupling, and no vibration or temperature. Neighbours are listed out to 3.15 Å, or to 1.22 times the nearest one's distance if that is more.", "known_errors": "These segregation energies haven't been checked against measurements. Wider or longer cells, or denser k-meshes, moved the energies of ten substitutional solutes in nonmagnetic elemental metals by 0.005 eV (5%) on average, and at most by 0.02. Larger cells weren't tried in compounds. A search with three times the starts and no symmetry changed one of 13 cases drawn at random, none of them an interstitial, by over 0.01 eV. That was Ni in TiN, by 0.06, which can leave its site in several directions. A metal's expansion is an estimate, corrected by the finer mesh's stress and a guessed stiffness, and can differ by 0.05 Å from its relaxed structure's.", "doubts": ["Some of these results are doubtful; see the notes after them."], "segregation_energy_on_the_site_nearest_the_fault's_middle_eV": {"r2SCAN": 0.433, "PBEsol": 0.214, "RPBE": 0.216}, "agreement": "The methods agree on the sign. They span 0.219, or 76% of their mean size.", "lowest_site_near_the_fault": {"height_ang": -5.26, "segregation_energy_eV": {"r2SCAN": -0.03, "PBEsol": 0.001, "RPBE": -0.001}}, "sites": [{"height_ang": -0.91, "segregation_energy_eV": {"r2SCAN": 0.433, "PBEsol": 0.214, "RPBE": 0.216}, "r2SCAN": {"without_the_guest": {"neighbours_ang": "1 Al at 2.441, 4 Al at 2.602, 2 Al at 2.675, 2 Ru at 2.983, 2 Ru at 3.102", "bader_charge_e": -1.7, "moment_muB": 0.39}, "neighbours_ang": "1 Al at 2.455, 4 Al at 2.577, 2 Al at 2.582, 2 Ru at 2.978, 2 Ru at 2.983", "move_off_the_site_ang": 0.15, "bader_charge_e": -0.99, "moment_muB": 0.05, "segregation_on_the_coarser_mesh_eV": 0.481}}, {"height_ang": -3.19, "segregation_energy_eV": {"r2SCAN": 0.149, "PBEsol": 0.09, "RPBE": 0.106}, "r2SCAN": {"without_the_guest": {"neighbours_ang": "2 Al at 2.470, 6 Al at 2.583, 2 Ru at 2.954, 2 Ru at 2.983, 2 Ru at 3.102", "bader_charge_e": -2.39, "moment_muB": 0.03}, "neighbours_ang": "2 Al at 2.458, 2 Al at 2.588, 4 Al at 2.595, 2 Ru at 2.897, 2 Ru at 2.948, 2 Ru at 3.087", "move_off_the_site_ang": 0.02, "bader_charge_e": -1.22, "moment_muB": 0.05, "segregation_on_the_coarser_mesh_eV": 0.152}}, {"height_ang": -5.26, "segregation_energy_eV": {"r2SCAN": -0.03, "PBEsol": 0.001, "RPBE": -0.001}, "r2SCAN": {"without_the_guest": {"neighbours_ang": "6 Al at 2.585, 2 Al at 2.595, 2 Ru at 2.954, 2 Ru at 2.983, 2 Ru at 3.007", "bader_charge_e": -2.11, "moment_muB": -0.01}, "neighbours_ang": "6 Al at 2.593, 2 Al at 2.601, 2 Ru at 2.907, 2 Ru at 2.947, 2 Ru at 2.973", "move_off_the_site_ang": 0.0, "bader_charge_e": -1.01, "moment_muB": -0.01, "segregation_on_the_coarser_mesh_eV": -0.037}}, {"height_ang": -7.4, "segregation_energy_eV": {"r2SCAN": -0.048}, "r2SCAN": {"without_the_guest": {"neighbours_ang": "4 Al at 2.580, 4 Al at 2.584, 2 Ru at 2.969, 2 Ru at 2.983, 2 Ru at 3.007", "bader_charge_e": -2.14, "moment_muB": -0.01}, "neighbours_ang": "4 Al at 2.580, 4 Al at 2.588, 2 Ru at 2.934, 2 Ru at 2.948, 2 Ru at 2.971", "move_off_the_site_ang": 0.0, "bader_charge_e": -1.08, "moment_muB": -0.01, "segregation_on_the_coarser_mesh_eV": -0.055}}, {"height_ang": -9.49, "role": "the reference", "stands_at_eV": 0.0, "r2SCAN": {"without_the_guest": {"neighbours_ang": "6 Al at 2.583, 2 Al at 2.592, 2 Ru at 2.969, 2 Ru at 2.983, 2 Ru at 2.992", "bader_charge_e": -2.1, "moment_muB": 0.01}, "neighbours_ang": "2 Al at 2.577, 4 Al at 2.586, 2 Al at 2.594, 2 Ru at 2.932, 2 Ru at 2.950, 2 Ru at 2.962", "move_off_the_site_ang": 0.0, "bader_charge_e": -1.05, "moment_muB": -0.01}}], "clean_fault_r2SCAN": {"energy_mJ_per_m2": 1130, "expansion_along_the_normal_ang": 0.31, "volume_for_each_site_ang3": 13.47}, "perfect_crystal_r2SCAN": {"space_group": "Pm-3m (221)", "unstrained_cell_to_which_the_indices_refer": {"a_ang": 2.983, "b_ang": 2.983, "c_ang": 2.983, "alpha": 90.0, "beta": 90.0, "gamma": 90.0}, "bulk_modulus_at_fixed_shape_and_sites_GPa": 220}, "structures_r2SCAN": {"about": "The atoms are those nearest the guest, in Å from it, with z along the fault's normal.", "cell_ang": [[0.0, 8.438, 0.0], [-8.95, 0.0, 0.0], [-1.492, 0.0, 21.407]], "at_a_height_of_-0.91_ang": ["Ni 0.000 0.000 0.000", "Al -0.001 0.000 2.455", "Al 1.486 -2.100 -0.146", "Al 1.486 2.100 -0.146", "Al -1.487 -2.100 -0.149", "Al -1.487 2.100 -0.149", "Al 1.518 0.000 -2.088", "Al -1.519 0.000 -2.089", "Ru 2.974 0.000 0.143", "Ru -2.974 0.000 0.141", "Ru 0.000 -2.096 -2.122", "Ru 0.000 2.096 -2.122", "Ru -1.526 -2.131 2.292", "Ru -1.526 2.131 2.292", "Ru 1.527 -2.132 2.296", "Ru 1.527 2.132 2.296", "Al 2.988 0.000 2.577", "Al -2.991 0.000 2.575", "Ru 0.000 0.000 -4.186", "Ru 2.976 -2.112 -2.122", "Ru 2.976 2.112 -2.122", "Ru -0.002 4.219 0.159", "Ru -2.976 -2.112 -2.123", "Ru -2.976 2.112 -2.123", "Ru 1.474 0.000 4.515", "Ru -1.477 0.000 4.515"], "at_the_reference": ["Ni 0.000 0.000 0.000", "Al -1.490 0.000 -2.102", "Al 1.492 0.000 -2.102", "Al 1.490 -2.114 -0.019", "Al 1.490 2.114 -0.019", "Al -1.489 -2.115 -0.018", "Al -1.489 2.115 -0.018", "Al 1.492 0.000 2.122", "Al -1.491 0.000 2.123", "Ru 0.001 -2.084 2.062", "Ru 0.001 2.084 2.062", "Ru -2.948 0.000 0.004", "Ru 2.951 0.000 0.003", "Ru 0.001 -2.089 -2.100", "Ru 0.001 2.089 -2.100", "Ru 0.001 0.000 -4.197", "Ru -2.977 -2.108 2.079", "Ru -2.977 2.108 2.079", "Ru 2.979 -2.108 2.079", "Ru 2.979 2.108 2.079", "Ru 2.978 -2.108 -2.119", "Ru 0.001 4.219 0.001", "Ru 2.978 2.108 -2.119", "Ru -2.977 -2.108 -2.119", "Ru -2.977 2.108 -2.119", "Ru 0.001 0.000 4.221"]}, "notes_on_the_results": {"doubts": ["The two farthest sites differ by 0.048 eV, or 11% of the largest energy near the fault, so the reference is that uncertain.", "r²SCAN gave the host's atoms moments of up to 0.41 μB, though it isn't a magnet, and magnetised the fault even without a guest. It tends to overstate metals' magnetism.", "This is the straight path's top. Without a guest, a path that relaxes sideways is 9% lower in r²SCAN."]}, "run_times": ["r²SCAN relaxation of the perfect crystal, in the DFT code (2 atoms): 15 s on 8 vCPUs (AMD EPYC).", "r²SCAN single points of the perfect crystal, in the DFT code (20 atoms): 61 s on 8 vCPUs (AMD EPYC).", "r²SCAN relaxations and single points along a slip, in the DFT code (20 atoms): 681 s on 16 vCPUs (AMD EPYC).", "a search of a guest's sites and forms on the learned potential PET-MAD (120 atoms): 42 s on 16 vCPUs (AMD EPYC).", "r²SCAN runs of the wide cell without a guest, in the DFT code, 2 runs (120 atoms): 277 to 501 s each on 16 vCPUs (AMD EPYC 9755, Intel Xeon).", "r²SCAN relaxation and single point of a guest at one site, in the DFT code, 5 runs (120 atoms): 2,817 to 4,356 s each on 32 vCPUs (AMD EPYC 9755, Intel Xeon).", "PBEsol search for the perfect crystal's volume, in the DFT code (2 atoms): 6 s on 8 vCPUs (AMD EPYC).", "PBEsol single points on r²SCAN's structures, in the DFT code, 4 runs (120 atoms): 27 to 29 s each on one H100.", "RPBE search for the perfect crystal's volume, in the DFT code (2 atoms): 9 s on 8 vCPUs (AMD EPYC).", "RPBE single points on r²SCAN's structures, in the DFT code, 4 runs (120 atoms): 31 to 32 s each on one H100."]}